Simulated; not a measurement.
{"series": "Adsorption of tBuOH on bare oxides", "what_changes": "the oxide", "about": "These values are gathered from the members' own records, and the series may have further members that aren't given here. A pair of members is compared in the methods that have both. The methods disagree on it if two put it in opposite orders, each by more than any stated margin, and it's otherwise too close to tell if one is within that margin. Signs are counted likewise. A percentage is null where the mean size is within the margin. Agreement between methods doesn't show that they're right.", "quantities": [{"quantity": "adsorption energy, in eV", "methods_and_checks": ["Plane-wave PAW DFT, with one adsorbate in a periodic slab's cell. A learned potential proposed the poses, r²SCAN+rVV10 relaxed the best, and the other functionals took its lowest structure, which they relaxed again on metals and left as it was elsewhere, so another form may be lower in them. Each value is for the lowest structure found in which the adsorbate stays whole, counted from the clean slab and the free adsorbate, and is negative for binding. A member that reacted in every start, or in effect in its lowest structure, is missing. Reactions weren't searched for and no barrier was calculated, so a member with no remark on a lower product may be only metastable too. Members can also differ in their cell, as each one's coverage shows, and unlike surfaces in their slab's thickness and in how fully they're ended."], "members": [{"member": "bare α-Al₂O₃(0001)", "note": "0.7 per nm²; O bonded to the surface's Al at 1.88 Å", "r²SCAN+rVV10": -1.88, "rev-vdW-DF2": -1.69, "RPBE-D3": -1.65, "HSE06-D3": -1.93, "ωB97M-V": -1.89}, {"member": "bare anatase TiO₂(101)", "note": "0.9 per nm²; O bonded to the surface's Ti at 2.20 Å, hydrogen-bonded", "r²SCAN+rVV10": -1.29, "rev-vdW-DF2": -1.1, "RPBE-D3": -1.07, "HSE06-D3": -1.3, "ωB97M-V": -1.32}, {"member": "bare monoclinic ZrO₂(-111)", "note": "0.8 per nm²; O bonded to the surface's Zr at 2.24 Å, hydrogen-bonded; the search also met a lower product of a reaction, at -1.61 eV in r²SCAN+rVV10", "r²SCAN+rVV10": -1.59, "rev-vdW-DF2": -1.4, "RPBE-D3": -1.28, "HSE06-D3": -1.64, "ωB97M-V": -1.64}, {"member": "bare monoclinic HfO₂(-111)", "note": "0.8 per nm²; O bonded to the surface's Hf at 2.20 Å, hydrogen-bonded; the search also met a lower product of a reaction, at -1.98 eV in r²SCAN+rVV10", "r²SCAN+rVV10": -1.7, "rev-vdW-DF2": -1.48, "RPBE-D3": -1.35, "HSE06-D3": -1.72, "ωB97M-V": -1.74}], "agreement": {"margin": 0.05, "all methods": {"on_each_member's_sign": {"agree": 4, "disagree": 0}, "on_each_pair's_order": {"agree": 6, "disagree": 0}}, "rev-vdW-DF2 against r²SCAN+rVV10": {"on_each_member's_sign": {"agree": 4, "disagree": 0}, "on_each_pair's_order": {"agree": 6, "disagree": 0}, "mean_difference": 0.198, "mean_absolute_difference_as_percent_of_the_mean_size": 12.2, "mean_absolute_difference_in_changes_between_members_as_percent_of_their_mean_size": 4.8}, "RPBE-D3 against r²SCAN+rVV10": {"on_each_member's_sign": {"agree": 4, "disagree": 0}, "on_each_pair's_order": {"agree": 6, "disagree": 0}, "mean_difference": 0.277, "mean_absolute_difference_as_percent_of_the_mean_size": 17.2, "mean_absolute_difference_in_changes_between_members_as_percent_of_their_mean_size": 25.0}, "HSE06-D3 against r²SCAN+rVV10": {"on_each_member's_sign": {"agree": 4, "disagree": 0}, "on_each_pair's_order": {"agree": 6, "disagree": 0}, "mean_difference": -0.0325, "mean_absolute_difference_as_percent_of_the_mean_size": 2.0, "mean_absolute_difference_in_changes_between_members_as_percent_of_their_mean_size": 8.0}, "ωB97M-V against r²SCAN+rVV10": {"on_each_member's_sign": {"agree": 4, "disagree": 0}, "on_each_pair's_order": {"agree": 6, "disagree": 0}, "mean_difference": -0.0325, "mean_absolute_difference_as_percent_of_the_mean_size": 2.0, "mean_absolute_difference_in_changes_between_members_as_percent_of_their_mean_size": 6.9}}}]}